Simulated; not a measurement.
{"property": "segregation of a dopant, solute or vacancy to a planar fault", "host": "ZnS", "host_structure": "zinc-blende", "fault": "intrinsic stacking fault on (1 1 1)", "guest": "Al on a site of Zn, at a charge of +1", "series": ["Guests on sites of Zn at the intrinsic stacking fault on (1 1 1) in zinc-blende ZnS"], "definition": "A segregation energy is that of the cell with the guest at a site, less that with it at the reference, 12.1 Å from the fault's middle. A negative one means that the fault binds the guest. The cell has a uniform background of opposite charge, and no free carriers. The record is for this charge alone, which needn't be the stable one. The fault is polar: in r²SCAN an electron's potential energy steps by +0.022 eV across it, as the height rises towards the cation face. So a positive guest lies 0.022 eV higher anywhere below the fault, until free carriers screen the step. Its energies are shifted to count from the crystal on the other side, with the repeated cell's own field taken out. Every method takes r²SCAN's step, so they agree more than they otherwise would.", "method": "r²SCAN, with plane waves and PAW, in a fixed periodic cell of 192 sites, in which the faults lie 25 Å apart and the guest 13.2 Å from its images. The learned potential PET-MAD, which knows no charge, relaxed 24 starts, with the guest or its neighbours pushed off each site. r²SCAN relaxed every atom, from each ideal site, shaken and without symmetry. The plane waves faded out smoothly about a cutoff of 360 eV, with Gaussian smearing of 0.01 eV, and energies are taken to zero width. The k-mesh was 2×2×1, shifted off Γ. The DFT code's search for lower electronic states ran on each final structure, and included magnetic ones. HSE06 and PBEsol repeated the main sites as single points on r²SCAN's structures, at 300 and 300 eV. The structures were scaled by 0.994 for PBEsol, which brings the pure host to that functional's own volume. There is no spin–orbit coupling, and no vibration or temperature. Neighbours are listed out to 2.85 Å, or to 1.22 times the nearest one's distance if that is more.", "known_errors": "No segregation energy has been checked against a measurement. Wider or longer cells moved ten guests' energies by 0.003 eV (3%) on average, and at most by 0.019. A search with about three times the starts, and harder shakes, changed one of 32 cases drawn at random by over 0.01 eV: an interstitial H, by 0.08. None of those guests had a lone pair.", "segregation_energy_on_the_site_nearest_the_fault's_middle_eV": {"r2SCAN": 0.003, "HSE06": 0.005, "PBEsol": 0.001}, "agreement": "Every method is within 0.01 of zero.", "lowest_site_near_the_fault": {"height_ang": 3.51, "segregation_energy_eV": {"r2SCAN": -0.01, "HSE06": -0.012, "PBEsol": -0.011}}, "sites": [{"height_ang": 0.39, "segregation_energy_eV": {"r2SCAN": 0.003, "HSE06": 0.005, "PBEsol": 0.001}, "r2SCAN": {"without_the_guest": {"stacking": "hexagonal", "neighbours_ang": "4 S at 2.337", "bader_charge_e": 0.98}, "neighbours_ang": "4 S at 2.279", "move_off_the_site_ang": 0.01, "bader_charge_e": 2.36, "gap_on_a_mesh_that_misses_the_band_edges_eV": 3.23}}, {"height_ang": -2.73, "segregation_energy_eV": {"r2SCAN": 0.022, "HSE06": 0.027, "PBEsol": 0.021}, "r2SCAN": {"without_the_guest": {"stacking": "hexagonal", "neighbours_ang": "4 S at 2.337", "bader_charge_e": 0.97}, "neighbours_ang": "4 S at 2.279", "move_off_the_site_ang": 0.0, "bader_charge_e": 2.36, "gap_on_a_mesh_that_misses_the_band_edges_eV": 3.2}}, {"height_ang": 3.51, "segregation_energy_eV": {"r2SCAN": -0.01, "HSE06": -0.012, "PBEsol": -0.011}, "r2SCAN": {"without_the_guest": {"stacking": "cubic", "neighbours_ang": "4 S at 2.334", "bader_charge_e": 0.97}, "neighbours_ang": "4 S at 2.277", "move_off_the_site_ang": 0.01, "bader_charge_e": 2.36, "gap_on_a_mesh_that_misses_the_band_edges_eV": 3.22}}, {"height_ang": -5.85, "segregation_energy_eV": {"r2SCAN": 0.021}, "r2SCAN": {"without_the_guest": {"stacking": "cubic", "neighbours_ang": "4 S at 2.334", "bader_charge_e": 0.97}, "neighbours_ang": "4 S at 2.277", "move_off_the_site_ang": 0.0, "bader_charge_e": 2.36, "gap_on_a_mesh_that_misses_the_band_edges_eV": 3.17}}, {"height_ang": 9.73, "segregation_energy_eV": {"r2SCAN": 0.0}, "r2SCAN": {"without_the_guest": {"stacking": "cubic", "neighbours_ang": "4 S at 2.334", "bader_charge_e": 0.97}, "neighbours_ang": "4 S at 2.277", "move_off_the_site_ang": 0.0, "bader_charge_e": 2.36, "gap_on_a_mesh_that_misses_the_band_edges_eV": 3.16}}, {"height_ang": -12.07, "role": "the reference", "stands_at_eV": 0.022, "r2SCAN": {"without_the_guest": {"stacking": "cubic", "neighbours_ang": "4 S at 2.334", "bader_charge_e": 0.97}, "neighbours_ang": "4 S at 2.277", "move_off_the_site_ang": 0.0, "bader_charge_e": 2.36, "gap_on_a_mesh_that_misses_the_band_edges_eV": 3.15}}], "clean_fault_r2SCAN": {"energy_mJ_per_m2": 12.4, "expansion_along_the_normal_ang": 0.019, "volume_for_each_site_ang3": 19.59}, "perfect_crystal_r2SCAN": {"space_group": "F-43m (216)", "unstrained_cell_to_which_the_indices_refer": {"a_ang": 5.39, "b_ang": 5.39, "c_ang": 5.39, "alpha": 90.0, "beta": 90.0, "gamma": 90.0}, "bulk_modulus_at_fixed_shape_and_sites_GPa": 79, "unstrained_gap_eV": 2.71}, "structures_r2SCAN": {"about": "The atoms are those nearest the guest, in Å from it, with z along the fault's normal.", "cell_ang": [[11.435, -6.602, 0.0], [0.0, 13.203, 0.0], [0.0, 0.0, 24.915]], "at_a_height_of_0.39_ang": ["Al 0.000 0.000 0.000", "S -1.860 -1.074 -0.759", "S 0.000 2.148 -0.758", "S 1.861 -1.074 -0.758", "S 0.000 0.000 2.281", "Zn -1.894 -3.339 0.028", "Zn -3.839 0.029 0.028", "Zn -1.945 3.310 0.028", "Zn 1.945 3.311 0.028", "Zn 3.840 0.029 0.029", "Zn 1.895 -3.340 0.029", "Zn 0.000 2.196 -3.160", "Zn -1.901 -1.098 -3.161", "Zn 1.902 -1.098 -3.161", "Zn -1.940 -1.120 3.132", "Zn 0.000 2.241 3.132", "Zn 1.940 -1.121 3.132", "S 0.001 0.000 -3.911"], "at_the_reference": ["Al 0.000 0.000 0.000", "S -0.001 0.000 2.275", "S 1.859 1.074 -0.761", "S 0.000 -2.147 -0.761", "S -1.859 1.073 -0.761", "Zn 3.838 -0.028 0.018", "Zn 1.943 -3.310 0.018", "Zn -3.838 -0.028 0.018", "Zn -1.895 3.338 0.018", "Zn 1.895 3.339 0.018", "Zn -1.944 -3.310 0.018", "Zn 1.942 -1.121 3.120", "Zn -1.943 -1.121 3.120", "Zn 0.000 2.243 3.120", "Zn 1.895 1.094 -3.160", "Zn 0.000 -2.189 -3.160", "Zn -1.895 1.094 -3.161"]}, "run_times": ["r²SCAN relaxation of the perfect crystal, in the DFT code (2 atoms): 7 s on 8 vCPUs (AMD EPYC).", "r²SCAN relaxation of a fault, with single points of it and of the perfect crystal, in the DFT code, 2 runs (16 to 28 atoms): 29 to 82 s each on 16 vCPUs (AMD EPYC).", "a search of a guest's sites and forms on the learned potential PET-MAD (192 atoms): 113 s on 16 vCPUs (AMD EPYC).", "r²SCAN runs of the wide cell without a guest, in the DFT code, 2 runs (192 atoms): 27 to 81 s each on 16 vCPUs (AMD EPYC, Intel Xeon 6975P-C).", "r²SCAN relaxation and single point of a guest at one site, in the DFT code, 6 runs (192 atoms): 378 to 473 s each on 16 vCPUs (AMD EPYC 9755, Intel Xeon 6975P-C).", "HSE06 single points on r²SCAN's structures, in the DFT code (192 atoms): 58 s on one H100.", "PBEsol search for the perfect crystal's volume, in the DFT code (2 atoms): 4 s on 8 vCPUs (AMD EPYC).", "PBEsol single points on r²SCAN's structures, in the DFT code, 4 runs (192 atoms): 155 to 177 s each on 16 vCPUs (AMD EPYC 9755)."]}